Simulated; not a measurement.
{"formula": "Al2(Se2O5)(SeO3)2", "space_group": "Pc", "property": "phonon spectrum", "method": {"name": "harmonic phonons by finite displacements in r²SCAN", "program": "The DFT code for the forces and phonopy 4.13 for the interpolation, with our own scripts for the force constants and sums", "known_error": "In our tests of r²SCAN on insulators without moments, the highest optical frequency at Γ, without any longitudinal shift, was typically 1.3% from the measured one (91 crystals) and the entropy at 298 K 1.2% (62), with nine in ten within about 6 and 4%, but one soft polar mode was 30% too low."}, "notes": ["The force constants are from frozen waves at 8 distinct wavevectors, on a superlattice that is at least 13 Å across.", "The LO–TO splitting is from Born charges and ε∞ found by perturbation theory with r²SCAN.", "The optical frequencies at Γ are without the shift of the longitudinal modes.", "The sums over the modes are given whether or not the crystal survives to each temperature, and leave out anharmonicity and thermal expansion.", "An instability between the calculated wavevectors could be missed, as could a weak one to a uniform strain.", "The Debye temperature is that of a Debye spectrum with the same mean frequency, and can lie far from the usual one, which rests on the sound waves.", "The dispersion's lines are in the reciprocal axes of the conventional cell, and run from Γ up to the wave that doubles the primitive cell. A point with * is interpolated, which is least sure for the lowest branches, and can make a real mode imaginary. At ζ = 0 the longitudinal modes have their shift for that direction. Only the lowest and the highest modes are listed, and … stands for the rest.", "Wavevectors q are in the reciprocal axes of the conventional cell.", "The remaining notes are on the crystal's structure and ground state.", "The gap in r²SCAN is typically 20 to 30% too narrow, by our tests."], "values": {"has_imaginary_modes": false, "highest_frequency_cm-1": 918, "optical_frequencies_at_gamma_cm-1": [75, 78, 83, 90, 100, 108, 113, 123, 127, 130, 136, 136, 147, 149, 159, 160, 162, 175, 177, 179, 191, 200, 201, 206, 212, 218, 225, 232, 234, 237, 246, 258, 260, 269, 275, 277, 289, 296, 307, 308, 317, 323, 326, 336, 337, 347, 347, 353, 353, 367, 374, 384, 389, 401, 412, 413, 418, 427, 433, 441, 446, 479, 491, 492, 495, 497, 511, 513, 530, 532, 537, 538, 556, 568, 569, 581, 586, 598, 623, 699, 708, 732, 735, 743, 763, 768, 782, 783, 812, 836, 844, 849, 865, 880, 887, 903, 904, 905, 913], "highest_longitudinal_frequency_at_gamma_cm-1": 918, "frequencies_at_zone_boundary_cm-1": {"q = (0, 1/2, 0)": [51, 61, 71, 76, 80, 90, 99, 99, 110, 111, 114, 117, 130, 133, 137, 142, 158, 158, 165, 166, 169, 170, 175, 178, 196, 197, 200, 210, 214, 222, 228, 238, 241, 250, 255, 261, 265, 266, 274, 287, 298, 316, 320, 320, 324, 331, 336, 342, 347, 352, 363, 372, 374, 377, 396, 397, 398, 406, 408, 417, 428, 431, 440, 447, 472, 474, 477, 488, 503, 509, 518, 530, 547, 548, 559, 560, 578, 578, 592, 593, 635, 643, 693, 694, 732, 740, 763, 766, 774, 778, 794, 809, 850, 852, 854, 868, 881, 886, 902, 905, 911, 915], "q = (0, 0, 1/2)": [53, 53, 62, 62, 83, 83, 94, 94, 103, 103, 121, 121, 127, 127, 138, 138, 146, 146, 160, 160, 179, 179, 192, 192, 201, 201, 210, 210, 221, 221, 231, 231, 239, 239, 263, 263, 274, 274, 281, 281, 306, 306, 315, 315, 323, 323, 330, 330, 342, 342, 369, 369, 378, 378, 388, 388, 406, 406, 421, 421, 434, 434, 447, 447, 474, 474, 490, 490, 508, 508, 531, 531, 539, 539, 560, 560, 570, 570, 578, 578, 619, 619, 703, 703, 735, 735, 762, 762, 774, 774, 821, 821, 837, 837, 865, 865, 896, 896, 903, 903, 910, 910], "q = (1/2, 1/2, 0)": [56, 63, 77, 82, 92, 93, 99, 108, 111, 117, 124, 125, 130, 133, 137, 141, 146, 149, 153, 154, 165, 169, 186, 187, 188, 194, 201, 207, 214, 224, 231, 234, 241, 242, 248, 255, 264, 274, 279, 282, 302, 304, 310, 327, 332, 337, 340, 344, 349, 350, 363, 367, 371, 378, 382, 385, 390, 406, 413, 416, 429, 429, 449, 454, 473, 475, 490, 492, 510, 512, 527, 530, 536, 542, 554, 559, 577, 582, 599, 602, 627, 640, 673, 677, 725, 758, 759, 767, 777, 781, 794, 795, 849, 854, 855, 865, 883, 886, 899, 901, 915, 915], "q = (1/2, 0, 0)": [59, 62, 71, 75, 77, 90, 99, 112, 115, 116, 122, 129, 129, 131, 134, 138, 144, 152, 158, 168, 168, 170, 177, 182, 184, 186, 193, 208, 209, 224, 229, 230, 239, 241, 244, 258, 260, 273, 284, 292, 302, 308, 313, 323, 329, 344, 345, 352, 353, 357, 360, 367, 377, 378, 384, 394, 394, 407, 412, 427, 427, 432, 433, 448, 485, 488, 494, 499, 504, 508, 508, 526, 533, 538, 549, 565, 566, 574, 583, 594, 596, 640, 702, 718, 734, 738, 753, 764, 773, 780, 781, 835, 844, 849, 856, 866, 882, 888, 895, 907, 910, 914], "q = (1/2, 1/2, 1/2)": [62, 62, 76, 76, 84, 84, 106, 106, 112, 112, 122, 122, 128, 128, 139, 139, 151, 151, 160, 160, 166, 166, 183, 183, 192, 192, 209, 209, 219, 219, 233, 233, 242, 242, 256, 256, 266, 266, 274, 274, 300, 300, 320, 320, 336, 336, 341, 341, 358, 358, 363, 363, 372, 372, 383, 383, 390, 390, 418, 418, 427, 427, 450, 450, 486, 486, 494, 494, 508, 508, 529, 529, 539, 539, 552, 552, 583, 583, 593, 593, 635, 635, 675, 675, 734, 734, 764, 764, 780, 780, 812, 812, 839, 839, 858, 858, 886, 886, 906, 906, 913, 913], "q = (0, 1/2, 1/2)": [63, 63, 72, 72, 82, 82, 92, 92, 106, 106, 115, 115, 131, 131, 137, 137, 155, 155, 165, 165, 172, 172, 188, 188, 194, 194, 201, 201, 213, 213, 236, 236, 243, 243, 258, 258, 278, 278, 293, 293, 307, 307, 310, 310, 320, 320, 331, 331, 343, 343, 364, 364, 377, 377, 389, 389, 415, 415, 425, 425, 429, 429, 441, 441, 481, 481, 488, 488, 505, 505, 521, 521, 544, 544, 560, 560, 564, 564, 604, 604, 631, 631, 689, 689, 731, 731, 759, 759, 784, 784, 820, 820, 835, 835, 860, 860, 883, 883, 909, 909, 913, 913], "q = (1/2, 0, 1/2)": [63, 63, 88, 88, 96, 96, 100, 100, 105, 105, 113, 113, 123, 123, 145, 145, 151, 151, 157, 157, 164, 164, 182, 182, 192, 192, 206, 206, 213, 213, 229, 229, 240, 240, 255, 255, 265, 265, 287, 287, 309, 309, 326, 326, 333, 333, 344, 344, 350, 350, 364, 364, 378, 378, 393, 393, 405, 405, 418, 418, 426, 426, 446, 446, 469, 469, 493, 493, 508, 508, 523, 523, 539, 539, 560, 560, 577, 577, 584, 584, 615, 615, 702, 702, 735, 735, 762, 762, 776, 776, 823, 823, 838, 838, 860, 860, 888, 888, 903, 903, 910, 910]}, "dispersion_cm-1": {"(ζ, 0, 0)": {"ζ = 0": [0, 0, 0, 76, 78, 83, 90, 100, 108, 113, 123, 127, 130, 136, 136, 147, 149, "…", 887, 903, 905, 909, 915], "ζ = 1/4*": [36, 37, 61, 74, 81, 93, 97, 104, 107, 111, 116, 125, 127, 131, 143, "…", 887, 899, 906, 910, 915], "ζ = 1/2": [59, 62, 71, 75, 77, 90, 99, 112, 115, 116, 122, 129, 129, 131, 134, "…", 888, 895, 907, 910, 914]}, "(0, ζ, 0)": {"ζ = 0": [0, 0, 0, 75, 78, 83, 90, 100, 108, 113, 124, 128, 132, 136, 136, 147, 149, "…", 888, 904, 904, 909, 912], "ζ = 1/4*": [32, 42, 58, 71, 80, 85, 91, 102, 108, 109, 120, 126, 129, 135, 136, "…", 887, 901, 907, 909, 914], "ζ = 1/2": [51, 61, 71, 76, 80, 90, 99, 99, 110, 111, 114, 117, 130, 133, 137, 142, "…", 886, 902, 905, 911, 915]}, "(0, 0, ζ)": {"ζ = 0": [0, 0, 0, 76, 78, 83, 90, 100, 108, 113, 123, 127, 130, 136, 136, 147, 150, 160, "…", 899, 903, 904, 905, 915], "ζ = 1/4*": [28, 33, 52, 71, 75, 82, 90, 101, 107, 111, 114, 127, 130, 131, 138, "…", 899, 903, 903, 906, 914], "ζ = 1/2": [53, 53, 62, 62, 83, 83, 94, 94, 103, 103, 121, 121, 127, 127, 138, 138, 146, 146, 160, 160, 179, 179, 192, 192, 201, 201, 210, 210, 221, 221, "…", 837, 837, 865, 865, 896, 896, 903, 903, 910, 910]}}, "density_of_states": {"bin_width_cm-1": 50, "percent_of_modes": [1, 6, 10, 9, 8, 6, 8, 8, 7, 5, 6, 6, 2, 1, 3, 4, 3, 4, 4]}, "mean_frequency_cm-1": 410, "mean_frequency_by_element_cm-1": {"Al": 403, "Se": 260, "O": 466}, "debye_temperature_of_the_mean_frequency_K": 787, "widest_gap_cm-1": 10, "branch_groups": [{"branches": 82, "range_cm-1": [0, 662], "kinetic_energy_percent": {"O": 59, "Se": 27, "Al": 14}}, {"branches": 20, "range_cm-1": [672, 918], "kinetic_energy_percent": {"O": 88, "Se": 11}}], "zero_point_energy_meV_per_atom": 76.3, "vibrational_free_energy_meV_per_atom": {"50 K": 76, "100 K": 75, "200 K": 66, "298 K": 51, "600 K": -29, "1000 K": -189}, "vibrational_entropy_J_per_K_mol_atoms": {"50 K": 1.2, "100 K": 4.5, "200 K": 11.6, "298 K": 18.0, "600 K": 32.3, "1000 K": 44.2}, "isochoric_heat_capacity_J_per_K_mol_atoms": {"50 K": 2.7, "100 K": 7.1, "200 K": 13.8, "298 K": 17.8, "600 K": 22.5, "1000 K": 24.0}, "isochoric_specific_heat_at_298_K_J_per_g_K": 0.555, "mean_on_site_force_constant_N_per_m": {"Al": 295, "Se": 534, "O": 265}, "rms_displacement_along_one_axis_at_298_K_Å": {"Al": 0.074, "Se": 0.08, "O": 0.098}, "rms_displacement_along_one_axis_at_0_K_Å": {"Al": 0.045, "Se": 0.038, "O": 0.059}, "rms_displacement_by_axis_at_298_K_Å": {"Al": {"a": 0.073, "b": 0.078, "c": 0.072}, "Se": {"a": 0.082, "b": 0.077, "c": 0.081}, "O": {"a": 0.1, "b": 0.098, "c": 0.095}}}, "structure": {"cell": {"a": 6.903, "b": 7.195, "c": 9.245, "beta": 99.07}, "sites": [["Al", "2a", 0, 0.2393, 0], ["Al", "2a", 0.3867, 0.254, 0.2319], ["Se", "2a", 0.0221, 0.4078, 0.7069], ["Se", "2a", 0.3152, 0.1232, 0.5393], ["Se", "2a", 0.5665, 0.3951, 0.941], ["Se", "2a", 0.8159, 0.1036, 0.2855], ["O", "2a", 0.1022, 0.2484, 0.5793], ["O", "2a", 0.1391, 0.3917, 0.1614], ["O", "2a", 0.156, 0.3643, 0.8697], ["O", "2a", 0.2409, 0.1217, 0.3598], ["O", "2a", 0.2406, 0.0998, 0.074], ["O", "2a", 0.4928, 0.3848, 0.3968], ["O", "2a", 0.5246, 0.3988, 0.1173], ["O", "2a", 0.57, 0.064, 0.261], ["O", "2a", 0.8151, 0.4325, 0.9654], ["O", "2a", 0.852, 0.1004, 0.1083], ["O", "2a", 0.8923, 0.1152, 0.8323]], "relaxed_in": "r²SCAN", "starting_structure": "a guess, made by putting other elements into another crystal's structure, and relaxing or resizing it with learned potentials"}, "ground_state": {"method": "r²SCAN", "program": "dft", "energy_above_hull_meV_per_atom": 0, "magnetic_order": "none"}, "notes_on_the_results": {"notes": ["The zone's boundary is listed only where a wave doubles the cell. The softest mode there has 66% of its kinetic energy on Se and 28% on O, and moves the atoms mostly along a. O moves furthest."]}, "run_times": {"this_property": ["r²SCAN single point (34 atoms, 32 k-points): 1.7 min on 4 vCPUs (Intel Xeon).", "r²SCAN single point, 459 runs: from 9 s (34 atoms, 32 k-points) to 85 s (68 atoms, 16 k-points) on 16 vCPUs, summing to 4.6 h.", "r²SCAN DFPT permittivity and Born charges with their ground state (34 atoms, 24 k-points, further k-points of its own for the field's response): 40 s on 16 vCPUs (Intel Xeon).", "phonopy, phonon spectrum and thermal properties from given force constants (34 atoms): 9 s on 4 vCPUs (AMD EPYC).", "phonopy, phonon density of states from given force constants (34 atoms): 4 s on 4 vCPUs (AMD EPYC).", "phonopy, phonon dispersion from given force constants (34 atoms): 2 s on 4 vCPUs (AMD EPYC).", "Together these used 73 vCPU-hours."]}}